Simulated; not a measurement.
{"material": "P6₃/mmc WSe₂(0001) on F-43m GaN(111)A", "family": "junctions of semiconductors and insulators", "design": {"substrate": "GaN F-43m", "film": "WSe2", "fit": 1}, "method": "One abrupt interface between two stoichiometric slabs in vacuum, at 0 K, with the film strained to the substrate. Indices are on the axes of each space group's standard setting. Each crystal was relaxed beforehand in r²SCAN+rVV10 in VASP. The learned potential PET-MAD ranked its faces and endings, and with D3 chose the arrangement, and but for magnetic metals and some other magnets set the film's thinning and inner displacements and each slab's far face, which DFT holds as they are. r²SCAN+rVV10 in our DFT code (PAW, 480 eV, dipole correction) relaxed up to 6 Å on each side of the interface, and the same atoms of each slab alone, for up to three pairs of endings. The values are those of the pair with the highest work of separation less the cost of its two cuts, which is the potential's less what the bare slabs gain in DFT. Band edges are those of the unstrained bulk crystals in HSE06, plus any spin–orbit shift from r²SCAN in VASP, lined up by the atoms' potentials in each slab's middle, and followed to the interface along any field there.", "check_against_measurements": {"summary": "The valence offsets were compared with published measurements on 103 pairs, whatever face was measured, and the conduction offsets on 40, many of them derived from measured gaps. They were 0.91 and 0.93 eV off (root mean square). Half of the valence offsets were within 0.38 eV, but 19 missed by over 1 eV, and the worst by 3.9 eV. Sorted afterwards, those with a face that is said to be made neutral by a partly filled plane, or with a warning of a field, did no better than predicting no change, and those with a gap of over 6 eV were about 1.2 eV off. The work and the dipole are unchecked. About a fifth of the library was added after this comparison: most of its magnets, ordered alloys and semimetals, every crystal of over 24 atoms, and those with Pr, Nd or a noble gas.", "properties": {"valence offset": {"bar": "missed, with a mean error in a change of 0.92 eV, against a bar of 0.35 and 1.76 for predicting no change", "least_change_taken_as_resolved": "0.95 eV"}, "conduction offset": {"bar": "missed, with a mean error in a change of 0.70 eV, against a bar of 0.35 and 1.42 for predicting no change", "least_change_taken_as_resolved": "0.95 eV"}}}, "known_limit": "Our DFT code often warns that a k-mesh, which is shifted off Γ, lacks the crystal's symmetry. For 107 bulk crystals with that warning, the HSE06 gaps were within 0.1 eV of VASP's. Its effect on the slabs is untested.", "warnings": ["Nothing tests how far the two crystals would react in time, or whether this interface could be grown. Other faces, endings or oxygen contents can give very different values."], "caution": "Some of these results are doubtful; see the notes after them.", "substrate": {"formula": "GaN", "space_group": "F-43m", "lattice_lengths_A": [4.497, 4.497, 4.497], "face": "(111)A", "cells_in_the_ending": 4, "outer_planes_before_relaxing": "Ga₃, N₄ at 0.6 Å, Ga₄ at 2.6 Å", "on_the_relaxed_bare_face": "each element's outermost atom lies at a depth of 0.0 Å for Ga and 0.3 Å for N", "hse06_gap_eV": 3.0, "r2scan_rvv10_gap_without_spin_orbit_coupling_eV": 2.14, "spin_orbit_coupling_included": true, "bare_ionisation_energy_eV": 5.45, "bare_electron_affinity_eV": 2.44}, "film": {"formula": "WSe2", "space_group": "P6_3/mmc", "lattice_lengths_A": [3.299, 3.299, 13.083], "face": "(0001)", "cells_in_the_ending": 1, "outer_planes_before_relaxing": "Se, W at 1.7 Å", "on_the_relaxed_bare_face": "each element's outermost atom lies at a depth of 0.0 Å for Se and 1.7 Å for W", "note": "The lattice lengths are the unstrained crystal's, and the bare levels the strained film's.", "hse06_gap_eV": 1.42, "r2scan_rvv10_gap_without_spin_orbit_coupling_eV": 1.12, "spin_orbit_coupling_included": true, "bare_ionisation_energy_eV": 4.93, "bare_electron_affinity_eV": 3.51}, "fit": "4 cells of WSe₂(0001) on 4 of GaN(111)A, with [1-210] along [10-1], in 35.0 Å² and 120 atoms; the film is strained by −3.6% and −3.6% in the plane and +2.3% along its normal", "values": {"valence_offset_eV": 0.63, "conduction_offset_eV": -0.95, "work_of_separation_J_per_m2": 0.58, "shortest_distance_across_A": 2.81, "interface_dipole_eV": 0.12, "alignment": "straddling (type I), with the lower conduction edge in WSe₂ and the higher valence edge in WSe₂"}, "standard_errors": {"valence_offset_eV": 0.08, "conduction_offset_eV": 0.08, "interface_dipole_eV": 0.08}, "definitions": {"valence_offset_eV": "The film's valence edge less the substrate's.", "conduction_offset_eV": "The film's conduction edge less the substrate's.", "work_of_separation_J_per_m2": "The energy to part the interface into two relaxed slabs, with the film still strained.", "shortest_distance_across_A": "The shortest distance between an atom of the substrate and one of the film.", "interface_dipole_eV": "How far joining raises the film's levels against the substrate's, from where a common vacuum level puts them.", "standard_errors": "Rough allowances for tied endings, a field in a slab, charge in r²SCAN's bands or a semimetal's gap on the k-mesh. They aren't statistical, and leave out the method's own error."}, "search": ["the learned potential PET-MAD, with D3's dispersion, relaxed 32 placings of 2 pairs of endings, and has a work of separation of 0.81 J/m² for this one", "GaN(111)A is made neutral by a partly filled outer plane, and ends, before relaxing and in 4 cells of its face, in Ga₃, N₄ at 0.6 Å, Ga₄ at 2.6 Å", "WSe₂ ends, before relaxing and in one cell of its face, in Se, W at 1.7 Å"], "other_endings": ["in the same DFT with GaN ending in N, Ga₄ at 1.9 Å, N₄ at 2.6 Å, which ranks 0.03 J/m² behind: valence offset +2.41 eV, conduction offset +0.82 eV, dipole −0.26 eV and work of separation 0.16 J/m², with a bare ionisation energy of 7.61 eV for GaN and Se–N nearest across (its joined cell's furthest atom, of W, moved 2.04 Å; less sure, for a field in a slab, next to no gap in the joined cell, states deep in a bare slab's gap, a rearranged joined cell and a rearranged bare slab)"], "bonding": "shortest distance across 2.81 Å (Se–Ga, the film's atom first); contacts within 1.17 times their covalent radii and 0.7 Å of both atoms' shortest: Se–Ga 8.6 per nm² at 2.81–2.82 Å", "structure": {"cell_A": [[6.359, 0.0, 0.0], [-3.18, 5.507, 0.0], [0.0, 0.0, 64.0]], "symbols": "Ga N N N N Ga Ga Ga Ga N N N N Ga Ga Ga Ga N N N N Ga Ga Ga Ga N N N N Ga Ga Ga Ga N N N N Ga Ga Ga Ga N N N N Ga Ga Ga Ga N N N N Ga Ga Ga Ga N N N N Ga Ga Ga Ga N N N N Ga Ga Ga Se W Se Se W Se Se W Se Se W Se Se W Se Se W Se Se W Se Se W Se Se W Se Se W Se Se W Se Se W Se Se W Se Se W Se Se W Se Se W Se", "substrate_atoms": 72, "positions_from_the_learned_potential_A": [[-1.56, 2.76, 7.34], [-1.59, 2.75, 9.27], [-3.18, 5.51, 9.39], [1.59, 2.75, 9.39], [-0.0, 5.51, 9.39], [0.03, 3.69, 9.86], [1.59, 0.92, 9.8], [3.16, 3.69, 9.86], [4.77, 0.88, 9.86], [-0.0, 3.67, 11.87], [1.59, 0.92, 11.87], [3.19, 3.67, 11.87], [4.77, 0.92, 11.87], [1.59, 4.59, 12.46], [3.18, 1.83, 12.46], [-1.59, 4.6, 12.47], [0.01, 1.83, 12.47], [1.59, 4.59, 14.43], [3.18, 1.84, 14.43], [-1.59, 4.59, 14.43], [-0.0, 1.84, 14.43], [0.0, 0.0, 15.08], [-1.59, 2.75, 15.08], [3.18, 0.0, 15.08], [1.59, 2.75, 15.08], [0.0, 0.0, 17.03], [-1.59, 2.75, 17.03], [3.18, 0.0, 17.03], [1.59, 2.75, 17.03], [1.59, 0.92, 17.68], [-0.0, 3.67, 17.68], [4.77, 0.92, 17.68], [3.18, 3.67, 17.68], [1.59, 0.92, 19.63], [-0.0, 3.67, 19.63], [4.77, 0.92, 19.63], [3.18, 3.67, 19.63], [3.18, 1.84, 20.27], [1.59, 4.59, 20.27], [-0.0, 1.84, 20.27], [-1.59, 4.59, 20.27], [3.18, 1.84, 22.22], [1.59, 4.59, 22.22], [-0.0, 1.84, 22.22], [-1.59, 4.59, 22.22], [-1.59, 2.75, 22.87], [-0.0, 0.0, 22.87], [1.59, 2.75, 22.87], [3.18, 0.0, 22.87], [-1.59, 2.75, 24.82], [-0.0, 0.0, 24.82], [1.59, 2.75, 24.82], [3.18, 0.0, 24.82], [-0.0, 3.67, 25.47], [1.59, 0.92, 25.47], [3.18, 3.67, 25.47], [4.77, 0.92, 25.47], [-0.0, 3.67, 27.39], [1.59, 0.91, 27.41], [3.18, 3.67, 27.41], [4.77, 0.92, 27.41], [1.6, 4.59, 28.09], [3.18, 1.83, 27.99], [-1.6, 4.59, 28.09], [-0.0, 1.82, 28.08], [1.59, 4.59, 30.01], [3.18, 1.83, 30.01], [-1.6, 4.59, 30.01], [-0.0, 1.84, 30.01], [-1.55, 2.78, 30.39], [-0.0, 5.45, 30.39], [1.54, 2.78, 30.39], [3.22, 1.81, 56.66], [3.22, 3.65, 54.94], [3.22, 1.81, 53.24], [3.2, 3.64, 49.89], [3.2, 1.81, 48.18], [3.2, 3.64, 46.47], [3.21, 1.82, 43.2], [3.21, 3.65, 41.49], [3.21, 1.82, 39.78], [4.76, 2.76, 36.52], [4.77, 0.91, 34.82], [4.76, 2.76, 33.15], [-1.55, 4.57, 56.66], [1.63, 0.89, 54.94], [-1.55, 4.56, 53.24], [1.61, 0.89, 49.89], [-1.57, 4.56, 48.18], [1.61, 0.89, 46.47], [-1.56, 4.57, 43.2], [1.62, 0.9, 41.49], [-1.56, 4.57, 39.78], [3.17, 0.01, 36.52], [-0.01, 3.68, 34.82], [3.17, 0.01, 33.14], [0.04, 1.81, 56.66], [0.04, 3.65, 54.94], [0.04, 1.81, 53.24], [0.02, 3.64, 49.89], [0.02, 1.81, 48.18], [0.02, 3.64, 46.47], [0.03, 1.82, 43.2], [0.03, 3.65, 41.49], [0.03, 1.82, 39.78], [1.58, 2.76, 36.52], [1.56, 0.91, 34.81], [1.58, 2.76, 33.15], [1.63, 4.57, 56.66], [4.8, 0.89, 54.94], [1.63, 4.56, 53.24], [4.79, 0.89, 49.89], [1.61, 4.56, 48.18], [4.79, 0.89, 46.47], [1.62, 4.57, 43.2], [4.8, 0.9, 41.49], [1.62, 4.57, 39.78], [6.35, 0.01, 36.54], [3.17, 3.7, 34.82], [6.35, 0.0, 33.08]], "relaxed_positions_A": [[-1.56, 2.76, 7.34], [-1.59, 2.75, 9.27], [-3.18, 5.51, 9.39], [1.59, 2.75, 9.39], [-0.0, 5.51, 9.39], [0.03, 3.69, 9.86], [1.59, 0.92, 9.8], [3.16, 3.69, 9.86], [4.77, 0.88, 9.86], [-0.0, 3.67, 11.87], [1.59, 0.92, 11.87], [3.19, 3.67, 11.87], [4.77, 0.92, 11.87], [1.59, 4.59, 12.46], [3.18, 1.83, 12.46], [-1.59, 4.6, 12.47], [0.01, 1.83, 12.47], [1.59, 4.59, 14.43], [3.18, 1.84, 14.43], [-1.59, 4.59, 14.43], [0.0, 1.84, 14.43], [0.0, 0.0, 15.08], [-1.59, 2.75, 15.08], [3.18, 0.0, 15.08], [1.59, 2.75, 15.08], [0.0, 0.0, 17.03], [-1.59, 2.75, 17.03], [3.18, 0.0, 17.03], [1.59, 2.75, 17.03], [1.59, 0.92, 17.68], [0.0, 3.67, 17.68], [4.77, 0.92, 17.68], [3.18, 3.67, 17.68], [1.59, 0.92, 19.63], [0.0, 3.67, 19.63], [4.77, 0.92, 19.63], [3.18, 3.67, 19.63], [3.18, 1.84, 20.27], [1.59, 4.59, 20.27], [0.0, 1.84, 20.27], [-1.59, 4.59, 20.27], [3.18, 1.84, 22.22], [1.59, 4.59, 22.22], [0.0, 1.84, 22.22], [-1.59, 4.59, 22.22], [-1.59, 2.75, 22.87], [0.0, 0.0, 22.87], [1.59, 2.75, 22.87], [3.18, 0.0, 22.87], [-1.59, 2.75, 24.82], [0.0, 0.0, 24.82], [1.59, 2.75, 24.82], [3.18, 0.0, 24.82], [0.0, 3.67, 25.47], [1.59, 0.92, 25.47], [3.18, 3.67, 25.47], [4.77, 0.92, 25.47], [-0.0, 3.67, 27.4], [1.59, 0.92, 27.41], [3.18, 3.67, 27.41], [4.77, 0.92, 27.41], [1.6, 4.6, 28.09], [3.18, 1.84, 27.99], [-1.61, 4.6, 28.09], [-0.0, 1.82, 28.09], [1.6, 4.6, 30.03], [3.18, 1.84, 30.02], [-1.61, 4.6, 30.03], [-0.0, 1.82, 30.03], [-1.55, 2.78, 30.36], [-0.0, 5.46, 30.36], [1.55, 2.78, 30.36], [3.19, 1.83, 56.86], [3.19, 3.66, 55.15], [3.19, 1.83, 53.44], [3.18, 3.66, 50.09], [3.17, 1.83, 48.38], [3.17, 3.66, 46.67], [3.18, 1.83, 43.4], [3.18, 3.67, 41.69], [3.18, 1.83, 39.98], [4.76, 2.76, 36.57], [4.78, 0.91, 34.86], [4.76, 2.75, 33.17], [-1.58, 4.58, 56.86], [1.6, 0.91, 55.15], [-1.58, 4.58, 53.44], [1.59, 0.91, 50.09], [-1.59, 4.58, 48.38], [1.58, 0.91, 46.67], [-1.59, 4.59, 43.4], [1.59, 0.91, 41.69], [-1.59, 4.59, 39.98], [3.17, 0.0, 36.57], [-0.0, 3.67, 34.86], [3.17, 0.01, 33.17], [0.01, 1.83, 56.86], [0.01, 3.66, 55.15], [0.01, 1.83, 53.44], [-0.0, 3.66, 50.09], [-0.0, 1.83, 48.38], [-0.0, 3.66, 46.67], [-0.0, 1.83, 43.4], [-0.0, 3.67, 41.69], [-0.0, 1.83, 39.98], [1.59, 2.76, 36.57], [1.57, 0.91, 34.86], [1.59, 2.75, 33.17], [1.6, 4.58, 56.86], [4.78, 0.91, 55.15], [1.6, 4.58, 53.44], [4.76, 0.91, 50.09], [1.58, 4.58, 48.38], [4.76, 0.91, 46.67], [1.59, 4.59, 43.4], [4.77, 0.91, 41.69], [1.59, 4.59, 39.98], [6.35, 0.0, 36.59], [3.17, 3.69, 34.86], [6.35, 0.0, 33.11]], "largest_force_eV_per_A": 0.038}, "notes_on_the_results": {"warnings": ["The slab of GaN carries a field, by which its levels are put 0.50 eV lower at the interface than in its middle. The values are less sure for that.", "Alone, the slab of GaN has states deep in its gap, as a face that isn't fully reconstructed does. Its bare levels, the dipole and the work may therefore be far from a real surface's, and so may the line-up where the crystals hardly bond.", "The joined cell has next to no gap in r²SCAN, so the offsets depend on how the states there are filled.", "The joined cell has rearranged, moving an atom of W in WSe₂ by 1.8 Å, and another search could end elsewhere.", "Alone, the slab of WSe₂ has rearranged, moving an atom of Se by 1.8 Å, much as in the joined cell. Its bare levels are that slab's, and the work is measured against it."]}, "run_times": ["structure search with the learned potential PET-MAD and D3 (120 atoms): 189 s on 16 vCPUs (Intel Xeon).", "r²SCAN+rVV10 potentials and edges of a bulk crystal in our DFT code, 2 runs (2 to 6 atoms): 6 s each on 16 vCPUs (AMD EPYC).", "HSE06 band edges of a bulk crystal in our DFT code, 2 runs (2 to 6 atoms): 4 to 15 s each on 16 vCPUs (AMD EPYC).", "r²SCAN+rVV10 relaxation of a slab in our DFT code, 5 runs (48 to 120 atoms): 111 to 1,260 s each on 16 vCPUs (AMD EPYC, Intel Xeon).", "r²SCAN+rVV10 single point of a slab in our DFT code, 5 runs (48 to 120 atoms): 33 to 304 s each on 16 vCPUs (AMD EPYC, Intel Xeon)."]}